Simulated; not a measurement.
{"property": "structure and energy of a dislocation's core", "host": "ZnS", "host_structure": "zinc-blende", "dislocation": "Lomer edge dislocation", "burgers_vector": "1/2⟨110⟩, 3.81 Å long", "line": "⟨110⟩", "glide_plane": "{001}", "form": "another bonding, which relaxed from the start '5/7 ring' (rings as seen along the line)", "series": "The Lomer edge dislocation by host and by form, and the dislocations of ZnS.", "cell": "A periodic cell of 280 atoms, 7.6 Å long along the line, has two straight dislocations of opposite sign. Each lies 19 Å from the nearest other, and the cell was strained to cancel its mean stress, except along the line. The two cores are chemically unlike, and can carry opposite charges, which shifts each one's electrostatic potential.", "method": "Plane-wave PAW DFT, at 0 K, with no vibrations or spin–orbit coupling. Every run has a cutoff of 330 eV (the middle of its fade, and below the program's default for many elements) and Gaussian smearing of 0.01 eV. r²SCAN relaxed the structures, at its own lattice. The values in HSE06 and a dielectric-dependent r²SCAN hybrid (18.4% exact exchange, which is 1/ε∞ in r²SCAN) are single points on those. Each supercell's energy follows the DFT code's search for lower electronic states, magnetic ones included. Forces are under 0.005 eV/Å on a 1×1×2 k-mesh that is shifted by a quarter step. The final energies and bands are on Γ-centred meshes, of 1×1×6 in r²SCAN, and 1×1×4 in HSE06 and the dielectric-dependent r²SCAN hybrid.", "search": "Classical potentials, fitted to other crystals of this sort or to this one, relaxed 2848 starts from elasticity, some after heating. DFT relaxed 3 of their low or well-known forms. The learned potential PET-MAD then relaxed 320 random leaps from the lowest, and DFT relaxed 3 of its other forms. Only neutral, stoichiometric cells of this period were tried.", "definition": "Energies are for each Å of one dislocation, as the mean of the two. The excess is over the same atoms in the perfect crystal, and depends on this cell. The core's energy is that less the array's anisotropic elastic energy, such that a lone dipole of width d along x has 2 E_core + 2 K ln(d/b). So it depends on the choice of b as the core's radius. The excess volume is the cell's over the crystal's for the same atoms, at the crystal's length along the line. Forms are compared by the core's energy, with r²SCAN's elastic energies in every method.", "known_errors": "This kind of calculation missed its check against measurements. Only 4 of 11 HSE06 level depths were within a factor of 1.5 (median error 61%), and those of partials in CdTe, ZnSe and GaN, which charge each other in these cells, were 680–850% too deep. r²SCAN matched 9 of 11 imaged forms, no better than guessing, missing AlN's edge and GaN's mixed core. Two spacings in CdTe were 1% and 11% too wide. Energies and bond lengths are unchecked. For the lowest forms of 12 partials and Lomer dislocations, a cell with 1.8 times the atoms changed the core's energy by 0.005 eV/Å (2%) on average, and the array's HSE06 gap by 0.05 eV (5%). Split and metallic cores can change several times as much. In 19 random cases, twice as many leaps from another seed found a lower form twice, by up to 0.015 eV/Å (4%), and once missed the first search's, by 0.07 eV/Å (12%). In 58 tests of r²SCAN, PBEsol and RPBE on small cells, these settings gave forces within 0.5% of those at 600 eV with the default cores.", "doubts": ["Some of these results are doubtful; see the notes after them."], "excess_energy_eV_per_ang": {"r²SCAN": 1.174, "HSE06": 1.15, "dielectric-dependent r²SCAN hybrid": 1.207}, "in_r²SCAN": {"core_energy_eV_per_ang": 0.533, "elastic_energy_eV_per_ang": 0.641, "prefactor_K_eV_per_ang": 0.406, "excess_volume_ang3_per_ang": 3.4, "crystal": {"lattice_ang": {"a": 5.39}, "stiffness_GPa": {"C11": 107, "C12": 64, "C44": 50}}}, "forms": {"energy_over_r²SCAN's_lowest_form_eV_per_ang": {"another bonding, which relaxed from the start '5/7 ring' (rings as seen along the line)": {"r²SCAN": 0.0, "HSE06": 0.0, "dielectric-dependent r²SCAN hybrid": 0.0}}, "caution": "Some of these results are doubtful; see the notes after them.", "notes_on_the_results": {"caution": ["The forms' two cores ended from 19 to 24 Å apart along x. The elastic term makes up for that only roughly: one 60° core of Si differed by 0.06 eV/Å (18%) between 17 and 21 Å."]}}, "Kohn_Sham_levels": {"about": "In eV above the perfect crystal's valence edge, as the potential at the atoms farthest from the cores places it, and at the mesh's k-points. They include the shifts from the array's strain. Where has_gap is false, bands overlap or are partly filled. bands has up to four filled and four empty ones that reach into the gap (in a magnetic cell each is one spin's), each as its lowest and highest level, its filling, and at its end nearest mid-gap its shares within 2.3 bonds of the S core and the Zn core (where an even spread gives 0.11).", "r²SCAN": {"crystal's_gap": 2.71, "highest_filled_level": 1.12, "lowest_empty_level": 2.13, "has_gap": true}, "HSE06": {"crystal's_gap": 3.38, "highest_filled_level": 1.35, "lowest_empty_level": 2.93, "has_gap": true, "bands": [[-0.13, 0.16, 1.0, 0.08, 0.06], [-0.12, 0.22, 1.0, 0.08, 0.05], [1.15, 1.16, 1.0, 0.88, 0.0], [1.22, 1.35, 1.0, 0.0, 0.9], [2.93, 3.01, 0.0, 0.85, 0.0], [2.93, 3.92, 0.0, 0.22, 0.16]]}, "dielectric-dependent r²SCAN hybrid": {"crystal's_gap": 3.95, "highest_filled_level": 1.32, "lowest_empty_level": 3.39, "has_gap": true}}, "structure_in_r²SCAN": {"about": "z is along the line, and y normal to {001}. The atoms nearest to a core are given as element, x, y and z in Å from its middle, and Löwdin charge in e (less the cell's mean). Atoms count as bonded within 1.2 times the crystal's bond, and like ones that share no unlike neighbour within 1.22 times their covalent radii's sum and 1.4 bonds (1.5 if both lack a neighbour). A core is named after the element of most of its oddly bonded atoms.", "cell_ang": [[18.94, -19.16, -1.91], [18.94, 19.16, 1.91], [0.0, 0.0, 7.62]], "S core": {"period_ang": 7.62, "in_7.62_ang_of_line": {"rings_of_3_4_5_or_7_atoms": {"5": 2, "7": 2}, "atoms_without_their_four_usual_neighbours": {"S bonded to 1 S and 3 Zn": 2, "S bonded to 3 Zn": 2}}, "shortest_and_longest_bonds_ang": {"Zn–S": [2.2, 2.52], "S–S": [2.14, 2.14]}, "least_and_greatest_bond_angle_deg": [93, 128], "least_and_greatest_Voronoi_volume_percent_over_the_crystal's": [-8.9, 18.9], "electron's_potential_energy_around_it_over_the_far_atoms'_eV": -0.01, "atoms": ["S 1.07 1.55 0.00 -0.64", "S -1.07 1.55 0.00 -0.64", "S 1.51 1.49 3.81 -1.19", "S -1.52 1.49 3.81 -1.19", "Zn 2.56 -0.36 0.00 1.18", "Zn -2.57 -0.36 0.00 1.18", "S 2.20 -1.64 5.70 -1.18", "S 2.20 -1.64 1.92 -1.18", "S -2.20 -1.64 5.70 -1.18", "S -2.20 -1.64 1.92 -1.18", "Zn 2.81 -0.29 3.81 1.19", "Zn -2.82 -0.28 3.81 1.19", "Zn 0.00 -2.88 5.70 1.18", "Zn 0.00 -2.88 1.92 1.18", "Zn 1.69 2.80 5.61 1.20", "Zn 1.69 2.80 2.01 1.20", "Zn -1.69 2.80 2.01 1.20", "Zn -1.69 2.80 5.61 1.20", "S 0.00 -4.28 0.00 -1.18", "S 0.00 -4.30 3.81 -1.18", "S 0.00 4.31 5.71 -1.23", "S 0.00 4.31 1.92 -1.23"]}, "Zn core": {"period_ang": 7.62, "in_7.62_ang_of_line": {"rings_of_3_4_5_or_7_atoms": {"5": 2, "7": 2}, "atoms_without_their_four_usual_neighbours": {"Zn bonded to 3 S": 2, "Zn bonded to 3 S and 1 Zn": 2}}, "shortest_and_longest_bonds_ang": {"Zn–S": [2.21, 2.53], "Zn–Zn": [2.28, 2.28]}, "least_and_greatest_bond_angle_deg": [82, 140], "least_and_greatest_Voronoi_volume_percent_over_the_crystal's": [-7.8, 22.2], "electron's_potential_energy_around_it_over_the_far_atoms'_eV": -0.02, "atoms": ["Zn -1.14 -1.17 3.81 0.78", "Zn 1.14 -1.17 3.81 0.78", "Zn -1.87 -1.73 0.00 1.15", "Zn 1.87 -1.73 0.00 1.15", "S 0.00 2.67 5.71 -1.17", "S 0.00 2.67 1.91 -1.17", "Zn -2.28 1.58 1.93 1.19", "Zn -2.28 1.58 5.69 1.19", "Zn 2.28 1.58 5.69 1.19", "Zn 2.28 1.58 1.93 1.19", "S -2.80 0.31 0.00 -1.19", "S 2.80 0.31 7.62 -1.19", "S -2.88 0.31 3.81 -1.21", "S 2.88 0.31 3.81 -1.21", "S -1.77 -2.69 5.63 -1.22", "S 1.77 -2.69 5.63 -1.22", "S -1.77 -2.69 1.99 -1.22", "S 1.77 -2.69 1.99 -1.22", "Zn 0.00 -4.12 5.72 1.21", "Zn 0.00 -4.12 1.90 1.21", "Zn 0.00 4.14 7.62 1.17", "Zn 0.00 4.14 3.81 1.17"]}}, "notes_on_the_results": {"doubts": ["So whatever happens over about 5 Å from a core may owe more to the cell than to a lone dislocation."]}, "run_times": ["r²SCAN relaxations of a clean dipole's atoms and cell, in the DFT code, 5 runs (280 atoms): 1,077 to 1,700 s each on 16 vCPUs (AMD EPYC).", "r²SCAN single point of a clean dipole, with a search for lower electronic states, in the DFT code (280 atoms): 24 s on one H200.", "HSE06 single point of a clean dipole, with a search for lower electronic states, in the DFT code (280 atoms): 46 s on one H100.", "dielectric-dependent r²SCAN hybrid single point of a clean dipole, with a search for lower electronic states, in the DFT code (280 atoms): 63 s on one H100.", "a search for other forms of the cores, with the learned potential PET-MAD, 2 runs (280 atoms): 579 to 864 s each on 16 vCPUs (AMD EPYC).", "r²SCAN single point of the perfect supercell, with a search for lower electronic states, in the DFT code (280 atoms): 18 s on one H200.", "HSE06 single point of the perfect supercell, with a search for lower electronic states, in the DFT code (280 atoms): 32 s on one H200.", "dielectric-dependent r²SCAN hybrid single point of the perfect supercell, with a search for lower electronic states, in the DFT code (280 atoms): 43 s on one H200."]}